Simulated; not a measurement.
{"film": "amorphous In–Ga oxide (In:Ga = 1:5)", "defect": "an oxygen vacancy", "series": "Oxygen vacancies in amorphous In–Ga oxide (In:Ga = 1:5), from site to site", "method": "Plane-wave PAW DFT in our DFT code, at the one k-point (¼, ¼, ¼) and at the film's own fixed lattice. r²SCAN found the structures, with the middle of a smooth cutoff at 330 eV in the searches and then at 540 eV. HSE06, DD-PBE0 and HISS are single points at those structures, at 510 eV. DD-PBE0 has 1/ε∞ = 0.298 of exact exchange, by the film's calculated ε∞, and HISS is a double range-separated hybrid. An even number of electrons was relaxed without spin, and then tested for a lower magnetic state in r²SCAN, but in the hybrids only at saddles with a narrow gap. \"HSE06, relaxed\" is no single point, but has each structure converged again in HSE06. At each charge DFT relaxed starting structures about the site, and for a full shell that stayed there a learned potential proposed more. The lowest form at the site was taken, which needn't be the lowest in the cell. Where hops were searched, it then settled, step by step, into any lower minimum that it reaches with its electrons kept, either over less than 0.2 eV or, if that minimum is no hop away, by a way no higher than its lowest hop. Values are for the settled form unless they say otherwise. A vacancy lies at that O site of the perfect film which is left over when all O are matched to those by the least movement, so it can move while trapped electrons stay on some of the same metals. An ionised one often settles at another site, and its main level then includes that move. Annealing, which wasn't done, would let an ionised one find lower sites and the glass close up further about it, and so raise its levels. A hop moves an O or H by over 1.5 Å to another site, or changes what an H is bonded to. It keeps any trapped electrons at every minimum and saddle on its way, and in r²SCAN has a barrier back of at least 0.15 eV. Its barrier is r²SCAN's highest saddle over the start, with no zero-point energy or correction for images. Where it has several, those within 0.1 eV of that one were tested too, and some lower ones, as where its prefactor is large. Its rate adds the waiting time over any of them that lengthens the wait by a quarter or more in some method. An untested one may still be the slowest. A rate is along that one way, and counts no time in any minimum but the start. A hop's end may fall further. A single hop may be undone, so these aren't the activation energies of diffusion. Climbing-image nudged elastic bands (NEBs) ran towards the likeliest neighbouring minima. A saddle was sought at each hump, and any that converged was relaxed down both sides, until saddles, or NEBs with no hump, joined the two ends, or a few rounds had run. The lowest hops found are given, with each sort of end in turn. Rates are from harmonic transition-state theory with quantum modes and no thermal expansion, times Skodje and Truhlar's tunnelling factor for a parabolic barrier. A prefactor is one saddle's rate divided by exp(−barrier/kT), so it includes the zero-point energy, which the barrier leaves out. Every method's rate has r²SCAN's prefactor, in which any other mode within 15 cm⁻¹ of zero counts as 15. The modes are the whole cell's, at the lower cutoff. Structures and charges are r²SCAN's. In, Ga and Zn count as bonded to O within 2.65, 2.35 and 2.5 Å, and to H within 2.45, 2.2 and 2.25. A bond to O is broken or made if it passes that by 0.15 Å on both sides. Coordinates are in Å from the O, the vacant site, the H or the middle of two H.", "film's_making": "The film is modelled by 8 cubic, periodic and stoichiometric cells of 180 atoms, with no surface and no hydrogen of their own. A learned potential cooled each from a melt, at 10 K/ps from 1,900 to 700 K, at no pressure. r²SCAN relaxed the cells to zero pressure, though a cube keeps a shear stress of about 1 GPa, and aged them: it put a vacancy (neutral, and +2) or a proton at each O, or a hydride beside each metal atom, relaxed, undid that and relaxed again, and kept any form that was over 0.04 eV lower with no O–O or metal–metal bond. A wider search can still find lower ones. A sputtered or ALD film isn't made so, and its structure may differ.", "known_errors": "At 34 sites r²SCAN's search was repeated with twice the effort and another seed. Of their 50 lowest barriers, 37 stayed within 0.05 eV. The rest moved by a median of 24%, and three several-fold, mostly as the defect began in another form. At the full cutoff and with opposite finite differences, 12 hops' r²SCAN prefactors moved by 0.08 of a decade (root mean square; 20%), but the harmonic approximation itself wasn't tested. Converged again in cells eight times as large, in r²SCAN at the lower cutoff, 61 barriers moved by 0.10 eV (root mean square; 12% of their mean), and most where the defect rearranges the film widely. Nine more had saddles whose filled level lay over r²SCAN's conduction edge or within 0.3 eV of it, and at least four of those ionised. Even with their electrons kept at the defect, the nine fell by 25% on average (17% in HSE06 at those structures), and two by over 75%. At the same structures, 31 r²SCAN barriers differed in VASP by 0.05 eV (root mean square; 6%). Against the RPA at the same structures, 36 barriers of defects with H were on average 12% lower in r²SCAN, and 7 to 8% in HSE06 and DD-PBE0, while HISS's scattered by 12%. For 24 of bare vacancies, the root mean square difference was 5% in HSE06 and DD-PBE0, 10% in r²SCAN and 14% in HISS. ", "lab_check": "We found no measured barrier or rate that is known to be this defect's, so these values are unchecked. Models of films' anneals and transistors' drift that were built on like calculations have missed their tests against measurements.", "cell": {"atoms": "In12 Ga60 O108", "side_Å": 12.96, "film's_density_g/cm³": 5.5}, "site": "cell 5, site 119 (InGa2), an O that was chosen at random, apart from its cell's others", "charges": [{"charge": "+2", "start": {"vacant_O_site_in_the_perfect_film": {"its_metals_(and_how_many_O_each_has)": "Ga at 1.83 Å (4 O), Ga at 1.85 Å (4 O), In at 2.13 Å (6 O)", "Bader_charge_e": -1.29, "electron's_potential_energy_over_the_mean_at_O_eV": -0.13}}, "search": "12 relaxations at neighbouring places, 23 NEBs and 25 saddles", "hops": [{"hop": "the vacancy moves", "saddles_on_the_way": 1, "film's_change": {"furthest_move": "O by 2.72 Å", "move_over_0.5_Å": "4 O and 2 Ga", "bonds_broken": "2 In–O and 3 Ga–O", "bonds_made": "2 In–O and 3 Ga–O"}, "saddle": {"its_unstable_mode_moves_most": "O", "moving_O's_metals": "Ga at 1.75 Å (4 O), In at 2.09 Å (6 O)", "atoms_within_3.5_Å_of_the_moving_O_xyz": "O 0.00 0.00 0.00; Ga -1.71 -0.36 -0.11; In 1.54 -0.39 -1.37; O 2.27 -1.58 0.15; O -2.31 0.41 -1.66; O -2.64 0.62 1.21; O 1.89 1.53 1.71; O 0.12 -1.93 -2.33; In -0.90 1.52 -2.64; O 1.01 0.96 -2.90; Ga 1.68 -2.20 1.76; O 0.77 -1.35 3.05", "imaginary_wavenumber_cm⁻¹": 66}, "end": {"metals_about_the_emptied_site": "In2Ga"}, "end_over_the_start_eV": {"r²SCAN": -2.11, "HSE06": -2.15, "DD-PBE0": -2.15, "HISS": -2.2, "HSE06, relaxed": -2.15}, "barrier_eV": {"r²SCAN": 0.21, "HSE06": 0.24, "DD-PBE0": 0.27, "HISS": 0.31, "HSE06, relaxed": 0.24}, "barrier's_range_across_methods": {"eV": 0.09, "percent_of_their_mean": 37}, "zero-point_change_eV": -0.03, "rates": {"100 °C": {"prefactor_THz": 12.0, "log10_of_the_rate_per_second": {"r²SCAN": 10.2, "HSE06": 9.8, "DD-PBE0": 9.4, "HISS": 8.9, "HSE06, relaxed": 9.8}, "range_in_decades": 1.3}, "250 °C": {"prefactor_THz": 10.0, "log10_of_the_rate_per_second": {"r²SCAN": 11.0, "HSE06": 10.7, "DD-PBE0": 10.4, "HISS": 10.0, "HSE06, relaxed": 10.7}, "range_in_decades": 0.9}, "400 °C": {"prefactor_THz": 9.9, "log10_of_the_rate_per_second": {"r²SCAN": 11.4, "HSE06": 11.2, "DD-PBE0": 11.0, "HISS": 10.7, "HSE06, relaxed": 11.2}, "range_in_decades": 0.7}}}, {"hop": "the vacancy moves", "saddles_on_the_way": 3, "at_the_highest": "a rearrangement on the way", "film's_change": {"furthest_move": "O by 3.04 Å", "move_over_0.5_Å": "4 O and 4 Ga", "bonds_broken": "2 In–O and 8 Ga–O", "bonds_made": "1 In–O and 7 Ga–O"}, "saddle": {"its_unstable_mode_moves_most": "O", "moving_O's_metals": "Ga at 1.80 Å (4 O), In at 2.36 Å (6 O)", "atoms_within_3.5_Å_of_the_moving_O_xyz": "O 0.00 0.00 0.00; Ga -1.11 -1.15 -0.82; In 1.77 1.41 0.65; Ga -1.42 1.29 1.68; Ga 1.86 -0.94 -1.53; O 0.10 2.27 1.58; O 0.92 -2.51 -1.11; O 2.89 0.44 -0.92; O -2.96 -0.26 -0.75; O 0.79 -0.47 -2.97; O 1.28 2.75 -0.95; O -1.80 -2.63 0.10; O -2.29 2.22 0.35; O 2.32 0.14 2.23; In -0.62 3.18 -0.40; O -1.75 -1.46 -2.55", "imaginary_wavenumber_cm⁻¹": 188}, "end": {"metals_about_the_emptied_site": "InGa2"}, "end_over_the_start_eV": {"r²SCAN": -1.86, "HSE06": -1.75, "DD-PBE0": -1.67, "HISS": -1.54, "HSE06, relaxed": -1.76}, "barrier_eV": {"r²SCAN": 0.42, "HSE06": 0.54, "DD-PBE0": 0.61, "HISS": 0.77, "HSE06, relaxed": 0.54}, "barrier's_range_across_methods": {"eV": 0.36, "percent_of_their_mean": 62}, "zero-point_change_eV": -0.08, "other_saddles_that_slow_it": [{"over_r²SCAN's_highest_eV": {"r²SCAN": -0.13, "HSE06": -0.05, "DD-PBE0": 0.02, "HISS": 0.11}, "imaginary_wavenumber_cm⁻¹": 85, "zero-point_change_eV": -0.13, "prefactor_THz": {"100 °C": 81.0, "250 °C": 40.0, "400 °C": 30.0}}], "rates": {"100 °C": {"prefactor_THz": 85.0, "log10_of_the_rate_per_second": {"r²SCAN": 8.3, "HSE06": 6.6, "DD-PBE0": 5.2, "HISS": 2.0, "HSE06, relaxed": 6.5}, "range_in_decades": 6.3}, "250 °C": {"prefactor_THz": 59.0, "log10_of_the_rate_per_second": {"r²SCAN": 9.7, "HSE06": 8.4, "DD-PBE0": 7.3, "HISS": 5.1, "HSE06, relaxed": 8.4}, "range_in_decades": 4.6}, "400 °C": {"prefactor_THz": 50.0, "log10_of_the_rate_per_second": {"r²SCAN": 10.5, "HSE06": 9.4, "DD-PBE0": 8.6, "HISS": 6.9, "HSE06, relaxed": 9.4}, "range_in_decades": 3.7}}, "notes": ["Its rates count the other saddle given too, while the barrier and the prefactor beside them are those of r²SCAN's highest alone. A height over it is from single points at both saddles, as the search left them, with spin tested only at a narrow gap. Relaxed HSE06 takes HSE06's."]}, {"hop": "the vacancy moves", "saddles_on_the_way": 3, "film's_change": {"furthest_move": "O by 3.44 Å", "move_over_0.5_Å": "4 O, 5 Ga and 1 In", "bonds_broken": "2 In–O and 7 Ga–O", "bonds_made": "2 In–O and 8 Ga–O"}, "saddle": {"its_unstable_mode_moves_most": "Ga", "moving_O's_metals": "Ga at 1.83 Å (4 O), Ga at 1.86 Å (5 O)", "atoms_within_3.5_Å_of_the_moving_O_xyz": "O 0.00 0.00 0.00; Ga 1.64 -0.25 0.76; Ga 0.07 0.97 -1.59; O 1.87 1.58 -1.06; O -1.63 0.30 -2.21; O 1.05 -1.64 2.01; In -2.47 0.59 1.50; Ga -0.58 -2.49 1.69; O 1.32 -1.96 -2.06; Ga -0.21 -2.73 -1.61; O -1.94 -1.39 2.25; O -0.50 2.85 -1.57; O 2.50 0.78 2.05; O -0.59 -3.33 0.00; O 3.10 -1.40 0.21", "imaginary_wavenumber_cm⁻¹": 37}, "end": {"metals_about_the_emptied_site": "Ga3"}, "end_over_the_start_eV": {"r²SCAN": -1.55, "HSE06": -1.43, "DD-PBE0": -1.38, "HISS": -1.26, "HSE06, relaxed": -1.42}, "barrier_eV": {"r²SCAN": 0.73, "HSE06": 0.92, "DD-PBE0": 1.04, "HISS": 1.25, "HSE06, relaxed": 0.94}, "barrier's_range_across_methods": {"eV": 0.53, "percent_of_their_mean": 54}, "zero-point_change_eV": -0.12, "other_saddles_that_slow_it": [{"over_r²SCAN's_highest_eV": {"r²SCAN": -0.08, "HSE06": -0.26, "DD-PBE0": -0.37, "HISS": -0.56}, "imaginary_wavenumber_cm⁻¹": 73, "zero-point_change_eV": -0.01, "prefactor_THz": {"100 °C": 6.1, "250 °C": 6.2, "400 °C": 6.3}}], "rates": {"100 °C": {"prefactor_THz": 84.0, "log10_of_the_rate_per_second": {"r²SCAN": 3.8, "HSE06": 1.6, "DD-PBE0": -0.1, "HISS": -3.0, "HSE06, relaxed": 1.2}, "range_in_decades": 6.8}, "250 °C": {"prefactor_THz": 48.0, "log10_of_the_rate_per_second": {"r²SCAN": 6.3, "HSE06": 4.8, "DD-PBE0": 3.7, "HISS": 1.6, "HSE06, relaxed": 4.6}, "range_in_decades": 4.7}, "400 °C": {"prefactor_THz": 38.0, "log10_of_the_rate_per_second": {"r²SCAN": 7.7, "HSE06": 6.7, "DD-PBE0": 5.8, "HISS": 4.2, "HSE06, relaxed": 6.5}, "range_in_decades": 3.5}}, "notes": ["Its rates count the other saddle given too, while the barrier and the prefactor beside them are those of r²SCAN's highest alone. A height over it is from single points at both saddles, as the search left them, with spin tested only at a narrow gap. Relaxed HSE06 takes HSE06's."]}]}, {"charge": "0", "start": {"vacant_O_site_in_the_perfect_film": {"its_metals_(and_how_many_O_each_has)": "Ga at 1.83 Å (4 O), Ga at 1.85 Å (4 O), In at 2.13 Å (6 O)", "Bader_charge_e": -1.29, "electron's_potential_energy_over_the_mean_at_O_eV": -0.13}, "trapped_electrons": {"of_the_highest_filled_level": "Ga with 3 O has 21% (and gains 0.70 e), Ga with 3 O has 15% (and gains 0.50 e)", "closest_of_those_metals": "Ga–Ga at 2.66 Å, against 3.25 in the perfect film"}}, "search": "13 relaxations at neighbouring places, 29 NEBs and 28 saddles", "ionising": "It can give electrons to the conduction band. In r²SCAN the lowest such way found has its top 1.09 eV over the start. That is only an upper bound, and has no rate, since the band lies well over its true edge at this k-point. That way is lower than any hop that was found at this charge, so in r²SCAN it would probably ionise first.", "hops": [{"hop": "the vacancy moves", "saddles_on_the_way": 2, "film's_change": {"furthest_move": "O by 3.06 Å", "move_over_0.5_Å": "2 O and 1 Ga", "bonds_broken": "3 Ga–O", "bonds_made": "1 In–O and 3 Ga–O"}, "saddle": {"its_unstable_mode_moves_most": "O", "moving_O's_metals": "Ga at 1.92 Å (5 O), Ga at 2.02 Å (4 O), Ga at 2.16 Å (5 O)", "atoms_within_3.5_Å_of_the_moving_O_xyz": "O 0.00 0.00 0.00; Ga -0.80 1.72 0.30; Ga 1.33 -0.12 1.52; Ga -0.44 -0.84 -1.94; O -2.66 0.40 0.69; O 0.71 2.79 -0.07; O 2.74 0.82 0.71; In -1.71 -0.56 2.34; O -1.39 -2.27 -1.29; O -2.44 0.20 -2.12; O 1.38 -1.73 -2.40; O -1.71 2.65 -1.04; O 2.50 -1.64 1.56; In 2.55 2.18 -0.86", "imaginary_wavenumber_cm⁻¹": 273}, "end": {"trapped_electrons": {"of_the_highest_filled_level": "Ga with 3 O has 42% (and gains 1.00 e)"}, "metals_about_the_emptied_site": "InGa2"}, "end_over_the_start_eV": {"r²SCAN": -0.17, "HSE06": -0.13, "DD-PBE0": -0.14, "HISS": -0.16, "HSE06, relaxed": -0.13}, "barrier_eV": {"r²SCAN": 1.55, "HSE06": 1.94, "DD-PBE0": 2.25, "HISS": 2.72, "HSE06, relaxed": 1.92}, "barrier's_range_across_methods": {"eV": 1.18, "percent_of_their_mean": 57}, "zero-point_change_eV": -0.18, "rates": {"100 °C": {"prefactor_THz": 160000.0, "log10_of_the_rate_per_second": {"DD-PBE0": -13.2, "HSE06, relaxed": -8.8}, "range_in_decades": 4.5}, "250 °C": {"prefactor_THz": 80000.0, "log10_of_the_rate_per_second": {"DD-PBE0": -4.8, "HSE06, relaxed": -1.6}, "range_in_decades": 3.2}, "400 °C": {"prefactor_THz": 58000.0, "log10_of_the_rate_per_second": {"DD-PBE0": -0.1, "HSE06, relaxed": 2.4}, "range_in_decades": 2.5}}, "notes": ["At the saddle, in r²SCAN, HSE06 and HISS, the highest filled level lies over the conduction edge or within 0.3 eV of it, so in a larger cell the band may take its electrons.", "At the saddle, the program warns of gap_may_close in HSE06.", "Its prefactor is unusually large, as the modes are much softer at the saddle. The harmonic rate may be too high, or another of its saddles may limit it."]}]}], "note_on_the_runs": "A run of rough relaxations has up to four, with the time of all and the steps of the longest.", "run_times": ["rough r²SCAN relaxations of a search, in our DFT code, 7 runs (179 atoms): 294 to 768 s each on 4 vCPUs (AMD EPYC, Intel Xeon).", "rough r²SCAN bands, with their saddles and descents, in our DFT code, 52 runs (179 atoms): 109 to 2,903 s each on 8 vCPUs (AMD EPYC, Intel Xeon).", "r²SCAN saddle search and single point, in our DFT code, 5 runs (179 atoms): 327 to 836 s each on 8 vCPUs (AMD EPYC, Intel Xeon).", "single points in HSE06, DD-PBE0, HISS, with the search for lower states, in our DFT code, 8 runs (179 atoms): 42 to 110 s each on one H100.", "HSE06 saddle search and single point, in our DFT code, 4 runs (179 atoms): 32 to 52 s each on one H100.", "r²SCAN relaxation and single point, in our DFT code, 4 runs (179 atoms): 215 to 737 s each on 8 vCPUs (AMD EPYC, Intel Xeon).", "HSE06 relaxation and single point, in our DFT code, 4 runs (179 atoms): 22 to 25 s each on one H100.", "the whole cell's rough r²SCAN force constants, by finite differences, in our DFT code, 8 runs (179 atoms): 188 to 242 s each on one H100.", "single points in r²SCAN, HSE06, DD-PBE0, HISS, with the search for lower states, in our DFT code, 4 runs (179 atoms): 40 to 46 s each on one H100."]}